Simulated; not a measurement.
{"series": "The (301)[010] symmetric tilt boundary in C11b crystals", "what_changes": "the crystal", "about": "These values are gathered from the members' own records, and the series may have further members that aren't given here. A pair of members is compared in the methods that have both. The methods disagree on it if two put it in opposite orders, each by more than any stated margin, and it's otherwise too close to tell if one is within that margin. Signs are counted likewise. A percentage is null where the mean size is within the margin. Agreement between methods doesn't show that they're right.", "quantities": [{"quantity": "the boundary's energy, in J/m²", "methods_and_checks": ["DFT at 0 K in the DFT code, on the lowest form that a search with potentials found, but for any that was set aside. r²SCAN relaxed it, and PBEsol and RPBE are single points, scaled to their own bulk volumes. The boundary has the crystal's own composition. The parted faces keep the boundary's repeat, or a small multiple of it, with no larger reconstruction, and may keep part of the boundary. A larger repeat or a further search may find a weaker cut. Our energies of conducting compounds' boundaries have no lab check, as we found no usable measurement."], "members": [{"member": "MoSi2", "r²SCAN": 1.783, "PBEsol": 1.855, "RPBE": 1.63}, {"member": "WSi2", "r²SCAN": 1.831, "PBEsol": 1.873, "RPBE": 1.653}], "agreement": {"margin": 0.02, "all methods": {"on_each_member's_sign": {"agree": 2, "disagree": 0}, "on_each_pair's_order": {"agree": 0, "disagree": 0, "too_close_to_tell": 1}}, "PBEsol against r²SCAN": {"on_each_member's_sign": {"agree": 2, "disagree": 0}, "on_each_pair's_order": {"agree": 0, "disagree": 0, "too_close_to_tell": 1}, "mean_difference": 0.057, "mean_absolute_difference_as_percent_of_the_mean_size": 3.2, "mean_absolute_difference_in_changes_between_members_as_percent_of_their_mean_size": 62.5}, "RPBE against r²SCAN": {"on_each_member's_sign": {"agree": 2, "disagree": 0}, "on_each_pair's_order": {"agree": 1, "disagree": 0}, "mean_difference": -0.165, "mean_absolute_difference_as_percent_of_the_mean_size": 9.2, "mean_absolute_difference_in_changes_between_members_as_percent_of_their_mean_size": 52.1}}}, {"quantity": "the work of separation, in J/m²", "methods_and_checks": ["DFT at 0 K in the DFT code, on the lowest form that a search with potentials found, but for any that was set aside. r²SCAN relaxed it, and PBEsol and RPBE are single points, scaled to their own bulk volumes. The boundary has the crystal's own composition. The parted faces keep the boundary's repeat, or a small multiple of it, with no larger reconstruction, and may keep part of the boundary. A larger repeat or a further search may find a weaker cut. Our energies of conducting compounds' boundaries have no lab check, as we found no usable measurement."], "members": [{"member": "MoSi2", "r²SCAN": 3.64, "PBEsol": 3.91, "RPBE": 3.09}, {"member": "WSi2", "r²SCAN": 3.64, "PBEsol": 3.89, "RPBE": 3.08}], "agreement": {"margin": 0.04, "all methods": {"on_each_member's_sign": {"agree": 2, "disagree": 0}, "on_each_pair's_order": {"agree": 0, "disagree": 0, "too_close_to_tell": 1}}, "PBEsol against r²SCAN": {"on_each_member's_sign": {"agree": 2, "disagree": 0}, "on_each_pair's_order": {"agree": 0, "disagree": 0, "too_close_to_tell": 1}, "mean_difference": 0.26, "mean_absolute_difference_as_percent_of_the_mean_size": 7.1, "mean_absolute_difference_in_changes_between_members_as_percent_of_their_mean_size": null}, "RPBE against r²SCAN": {"on_each_member's_sign": {"agree": 2, "disagree": 0}, "on_each_pair's_order": {"agree": 0, "disagree": 0, "too_close_to_tell": 1}, "mean_difference": -0.555, "mean_absolute_difference_as_percent_of_the_mean_size": 15.2, "mean_absolute_difference_in_changes_between_members_as_percent_of_their_mean_size": null}}}, {"quantity": "the excess volume, in Å³/Å²", "methods_and_checks": ["DFT at 0 K in the DFT code, on the lowest form that a search with potentials found, but for any that was set aside. r²SCAN relaxed it, and PBEsol and RPBE are single points, scaled to their own bulk volumes. The boundary has the crystal's own composition. The parted faces keep the boundary's repeat, or a small multiple of it, with no larger reconstruction, and may keep part of the boundary. A larger repeat or a further search may find a weaker cut. Our energies of conducting compounds' boundaries have no lab check, as we found no usable measurement."], "members": [{"member": "MoSi2", "r²SCAN": 0.34}, {"member": "WSi2", "r²SCAN": 0.32}]}]}